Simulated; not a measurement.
{"formula": "Mg2Bi", "space_group": "I4/mmm", "property": "plasma frequency and Fermi velocity", "method": {"name": "r²SCAN", "program": "The DFT code and BoltzTraP2 26.3.1", "known_error": "In our tests on 28 metals, its plasma frequencies missed the measured ones by 13% in the median and were mostly too high, most of all in the magnets Fe and FeSn, at 1.7 and 2.6 times the measured."}, "notes": ["BoltzTraP2 interpolated the bands from 330 irreducible k-points. The sums over the Fermi surface are at 300 K, without spin–orbit coupling. The plasma frequency is Drude's, unscreened. All electrons are taken to have one mean free path λ, which isn't calculated. Correlations that make electrons heavier are left out."], "values": {"plasma_frequency_eV": 3.31, "rms_fermi_velocity_1e5_m_per_s": 7.1, "resistivity_times_mean_free_path_1e-16_ohm_m2": 33.4, "lowest_plasma_frequency_eV": 2.84, "highest_plasma_frequency_eV": 3.52, "resistivity_times_mean_free_path_along_best_axis_1e-16_ohm_m2": 31.4, "resistivity_times_mean_free_path_along_worst_axis_1e-16_ohm_m2": 38.3}, "structure": {"cell": {"a": 4.49, "c": 14.91}, "sites": [["Mg", "4c", 0, 0.5, 0], ["Mg", "4e", 0, 0, 0.1556], ["Bi", "4e", 0, 0, 0.3558]], "relaxed_in": "r²SCAN", "starting_structure": "a guess, made by putting other elements into another crystal's structure, and relaxing or resizing it with learned potentials"}, "ground_state": {"method": "r²SCAN", "program": "dft", "energy_above_hull_meV_per_atom": 53, "magnetic_order": "none"}, "notes_on_the_results": {"notes": ["The plasma frequency is 3.52 eV in the ab plane and 2.84 along c, with a root mean square of 3.31. On their own k-mesh, these sums have 0.21 states per eV and atom at the Fermi level.", "The resistivity times λ is 31.4 × 10⁻¹⁶ Ω m² in the ab plane and 38.3 along c, with a harmonic mean of 33.4."]}, "run_times": {"this_property": ["r²SCAN single point with band energies, 2 runs (6 atoms, 288 k-points): 9 s (bands at 60 k-points) and 10 s (bands at 161 k-points) on 4 vCPUs (AMD EPYC).", "r²SCAN single point with band energies, 3 runs (6 atoms, 288 k-points): from 7 s to 10 s (both of those: bands at 320 k-points) on 16 vCPUs (AMD EPYC), summing to 25 s.", "BoltzTraP2, band interpolation and Boltzmann transport, 3 runs (6 atoms): from 4 s (4 bands, 60 irreducible k-points) to 5 s (3 bands, 330 irreducible k-points) on 4 vCPUs (AMD EPYC), summing to 14 s.", "Together these used 8.9 vCPU-minutes."]}}